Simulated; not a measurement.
{"material": "P4/mmm TlAlF₄(001) on Pca2₁ HfO₂(100)", "family": "junctions of semiconductors and insulators", "design": {"substrate": "HfO2 Pca2_1", "film": "TlAlF4", "fit": 1}, "method": "One abrupt interface between two stoichiometric slabs in vacuum, at 0 K, with the film strained to the substrate. Each crystal was relaxed beforehand in r²SCAN+rVV10 in VASP. The learned potential PET-MAD ranked its faces and endings, and with D3 chose the arrangement, and but for a ferromagnet set the film's thinning and inner displacements and each slab's far face, which DFT holds as they are. r²SCAN+rVV10 in our DFT code (PAW, 480 eV, dipole correction) relaxed up to 6 Å on each side of the interface, and the same atoms of each slab alone, for up to three pairs of endings. The values are those of the pair with the highest work of separation less what its two cuts cost in the potential. Band edges are those of the unstrained bulk crystals in HSE06, plus any spin–orbit shift from r²SCAN in VASP, lined up by the atoms' potentials in each slab's middle, and followed to the interface along any field there.", "check_against_measurements": {"summary": "The valence offsets were compared with published measurements on 103 pairs, whatever face was measured, and the conduction offsets on 40, many of them derived from measured gaps. They were 0.91 and 0.93 eV off (root mean square). Half of the valence offsets were within 0.38 eV, but 19 missed by over 1 eV, and the worst by 3.9 eV. Sorted afterwards, those with a face that is said to be made neutral by a partly filled plane, or with a warning of a field, did no better than predicting no change, and those with a gap of over 6 eV were about 1.2 eV off. The work and the dipole are unchecked. About a fifth of the library was added after this comparison: most of its magnets, ordered alloys and semimetals, every crystal of over 24 atoms, and those with Pr, Nd or a noble gas.", "properties": {"valence offset": {"bar": "missed, with a mean error in a change of 0.92 eV, against a bar of 0.35 and 1.76 for predicting no change", "least_change_taken_as_resolved": "0.95 eV"}, "conduction offset": {"bar": "missed, with a mean error in a change of 0.70 eV, against a bar of 0.35 and 1.42 for predicting no change", "least_change_taken_as_resolved": "0.95 eV"}}}, "known_limit": "An outer plane is only partly filled on HfO₂(100) (which keeps O of a plane of O₂). Such a face's bare levels may be far from a real surface's, and so may the line-up where the crystals hardly bond. The comparison with measurements didn't count these among its partly filled polar planes.", "warnings": ["TlAlF₄'s bare levels, and so the dipole, are those of its partly filled plane, and may be far from a real surface's.", "Nothing tests whether the two crystals would react, or whether this interface could be grown. Other faces, endings or oxygen contents can give very different values."], "substrate": {"formula": "HfO2", "space_group": "Pca2_1", "lattice_lengths_A": [5.223, 5.015, 5.037], "face": "(100)", "cells_in_the_ending": 1, "outer_planes_before_relaxing": "O, O at 0.5 Å, Hf at 1.1 Å, Hf at 1.4 Å", "hse06_gap_eV": 6.04, "spin_orbit_coupling_included": true, "bare_ionisation_energy_eV": 8.8, "bare_electron_affinity_eV": 2.76}, "film": {"formula": "TlAlF4", "space_group": "P4/mmm", "lattice_lengths_A": [3.623, 3.623, 6.263], "face": "(001)", "cells_in_the_ending": 2, "outer_planes_before_relaxing": "Tl, F₂ at 1.4 Å", "hse06_gap_eV": 5.26, "spin_orbit_coupling_included": true, "bare_ionisation_energy_eV": 6.72, "bare_electron_affinity_eV": 1.46}, "fit": "2 cells of TlAlF₄(001) on 1 of HfO₂(100), with [1-10] along [010], in 25.3 Å² and 78 atoms; the film is strained by −1.7% and −2.1% in the plane and +1.7% along its normal", "values": {"valence_offset_eV": 1.54, "conduction_offset_eV": 0.76, "work_of_separation_J_per_m2": 0.26, "shortest_distance_across_A": 3.05, "interface_dipole_eV": -0.54, "alignment": "staggered (type II), with the lower conduction edge in HfO₂ and the higher valence edge in TlAlF₄"}, "standard_errors": {}, "definitions": {"valence_offset_eV": "The film's valence edge less the substrate's.", "conduction_offset_eV": "The film's conduction edge less the substrate's.", "work_of_separation_J_per_m2": "The energy to part the interface into two relaxed slabs, with the film still strained.", "shortest_distance_across_A": "The shortest distance between an atom of the substrate and one of the film.", "interface_dipole_eV": "How far joining raises the film's levels against the substrate's, from where a common vacuum level puts them."}, "search": ["the learned potential PET-MAD, with D3's dispersion, relaxed 32 placings, and has a work of separation of 0.30 J/m² for this one", "HfO₂ ends, before relaxing and in one cell of its face, in O, O at 0.5 Å, Hf at 1.1 Å, Hf at 1.4 Å", "TlAlF₄(001) is made neutral by a partly filled outer plane, and ends, before relaxing and in 2 cells of its face, in Tl, F₂ at 1.4 Å"], "other_endings": [], "bonding": "shortest distance across 3.05 Å (Tl–O, the film's atom first); contacts within 1.17 times their covalent radii and 0.7 Å of both atoms' shortest: Tl–Hf 4.0 per nm² at 3.56 Å", "structure": {"cell_A": [[5.015, 0.0, 0.0], [0.0, 5.037, 0.0], [0.0, 0.0, 51.2]], "symbols": "O O Hf Hf O O O O Hf Hf O O O O Hf Hf O O O O Hf Hf O O O O Hf Hf O O O O Hf Hf O O O O Hf Hf O O Tl F F Al F F Al F F F F Tl Tl F F Al F F Al F F F F Tl Tl F F Al F F Al F F F F Tl", "substrate_atoms": 42, "positions_from_the_learned_potential_A": [[0.01, 3.82, 6.55], [2.46, 1.13, 6.74], [1.2, 2.53, 7.49], [3.79, 4.99, 7.67], [2.72, 3.43, 8.36], [0.08, 1.29, 8.6], [0.11, 3.79, 9.14], [2.74, 0.84, 9.48], [3.82, 2.52, 10.08], [1.18, 5.01, 10.4], [2.18, 3.27, 10.97], [4.83, 1.26, 11.4], [4.82, 3.77, 11.7], [2.15, 0.69, 12.19], [1.17, 2.52, 12.71], [3.85, 0.0, 13.05], [2.87, 3.21, 13.57], [0.2, 1.26, 14.1], [0.2, 3.78, 14.26], [2.87, 0.69, 14.8], [3.85, 2.52, 15.32], [1.17, 0.0, 15.66], [2.15, 3.21, 16.18], [4.81, 1.26, 16.72], [4.81, 3.78, 16.88], [2.15, 0.69, 17.41], [1.17, 2.52, 17.93], [3.85, 0.0, 18.27], [2.87, 3.21, 18.79], [0.19, 1.26, 19.29], [0.18, 3.78, 19.59], [2.83, 0.75, 20.01], [3.83, 2.49, 20.57], [1.19, 0.01, 20.9], [2.26, 3.36, 21.49], [4.91, 1.3, 21.85], [4.93, 3.83, 22.39], [2.3, 0.91, 22.63], [1.23, 2.49, 23.28], [3.82, 0.04, 23.51], [2.57, 3.64, 24.24], [0.01, 1.33, 24.44], [4.59, 3.2, 44.65], [4.57, 0.67, 43.68], [2.09, 3.25, 43.68], [4.59, 0.7, 41.91], [3.07, 4.74, 41.86], [0.55, 4.2, 41.9], [2.09, 3.22, 41.91], [1.1, 1.7, 41.92], [3.62, 2.24, 41.93], [4.61, 0.72, 40.14], [2.08, 3.19, 40.14], [4.6, 3.21, 38.74], [2.09, 0.69, 38.74], [4.6, 0.69, 37.34], [2.09, 3.21, 37.34], [4.6, 0.69, 35.55], [3.34, 4.47, 35.55], [0.84, 4.47, 35.55], [2.09, 3.21, 35.55], [0.84, 1.95, 35.55], [3.34, 1.95, 35.55], [4.6, 0.69, 33.77], [2.09, 3.21, 33.77], [4.6, 3.21, 32.37], [2.09, 0.69, 32.37], [4.43, 0.78, 30.99], [2.27, 3.14, 30.99], [4.59, 0.66, 29.22], [3.07, 4.7, 29.15], [0.57, 4.18, 29.5], [2.07, 3.18, 29.21], [1.09, 1.65, 29.32], [3.57, 2.15, 29.01], [4.79, 0.51, 27.48], [1.84, 3.25, 27.47], [2.06, 0.7, 26.5]], "relaxed_positions_A": [[0.01, 3.82, 6.55], [2.46, 1.13, 6.74], [1.2, 2.53, 7.49], [3.79, 4.99, 7.67], [2.72, 3.43, 8.36], [0.08, 1.29, 8.6], [0.11, 3.79, 9.14], [2.74, 0.84, 9.48], [3.82, 2.52, 10.08], [1.18, 5.01, 10.4], [2.18, 3.27, 10.97], [4.83, 1.26, 11.4], [4.82, 3.77, 11.7], [2.15, 0.69, 12.19], [1.17, 2.52, 12.71], [3.85, 0.0, 13.05], [2.87, 3.21, 13.57], [0.2, 1.26, 14.1], [0.2, 3.78, 14.26], [2.87, 0.69, 14.8], [3.85, 2.52, 15.32], [1.17, 0.0, 15.66], [2.15, 3.21, 16.18], [4.81, 1.26, 16.72], [4.81, 3.78, 16.88], [2.15, 0.69, 17.41], [1.17, 2.52, 17.93], [3.85, 0.0, 18.27], [2.87, 3.21, 18.79], [0.2, 1.25, 19.28], [0.18, 3.78, 19.58], [2.84, 0.74, 20.01], [3.83, 2.49, 20.57], [1.19, 0.0, 20.9], [2.24, 3.33, 21.47], [4.9, 1.28, 21.84], [4.92, 3.82, 22.37], [2.3, 0.9, 22.61], [1.22, 2.47, 23.28], [3.81, 0.03, 23.5], [2.56, 3.62, 24.2], [0.01, 1.31, 24.42], [4.61, 3.22, 44.66], [4.59, 0.69, 43.7], [2.11, 3.26, 43.7], [4.61, 0.72, 41.93], [3.09, 4.76, 41.88], [0.57, 4.22, 41.92], [2.1, 3.24, 41.93], [1.11, 1.71, 41.94], [3.64, 2.26, 41.94], [4.63, 0.74, 40.15], [2.1, 3.21, 40.15], [4.62, 3.23, 38.75], [2.11, 0.71, 38.75], [4.62, 0.71, 37.36], [2.11, 3.23, 37.36], [4.62, 0.71, 35.57], [3.36, 4.49, 35.57], [0.85, 4.49, 35.57], [2.11, 3.23, 35.57], [0.85, 1.97, 35.57], [3.36, 1.97, 35.57], [4.62, 0.71, 33.78], [2.11, 3.23, 33.78], [4.62, 3.23, 32.39], [2.11, 0.71, 32.39], [4.43, 0.81, 30.97], [2.31, 3.16, 30.97], [4.61, 0.68, 29.22], [3.08, 4.73, 29.11], [0.58, 4.2, 29.49], [2.09, 3.2, 29.21], [1.12, 1.67, 29.31], [3.59, 2.18, 28.98], [4.82, 0.53, 27.47], [1.86, 3.26, 27.46], [2.11, 0.74, 26.56]], "largest_force_eV_per_A": 0.018}, "run_times": ["structure search with the learned potential PET-MAD and D3 (78 atoms): 250 s on 16 vCPUs (AMD EPYC).", "r²SCAN+rVV10 potentials and edges of a bulk crystal in our DFT code, 2 runs (6 to 12 atoms): 4 to 10 s each on 16 vCPUs (AMD EPYC, Intel Xeon).", "HSE06 band edges of a bulk crystal in our DFT code, 2 runs (6 to 12 atoms): 8 to 11 s each on 16 vCPUs (AMD EPYC, Intel Xeon).", "r²SCAN+rVV10 relaxation of a slab in our DFT code, 3 runs (36 to 78 atoms): 36 to 162 s each on 16 vCPUs (AMD EPYC, Intel Xeon).", "r²SCAN+rVV10 single point of a slab in our DFT code, 3 runs (36 to 78 atoms): 23 to 106 s each on 16 vCPUs (AMD EPYC, Intel Xeon)."]}